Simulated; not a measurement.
{"reaction": "Mo(CH2CHCH2)4 + SiH3N(CH3)2 → Mo(CH2CHCH2)3(N(CH3)2) + SiH3CH2CHCH2", "what": "Exchange of ligands in the gas: CH2CHCH2 on Mo changes places with N(CH3)2 on the Si of SiH3N(CH3)2.", "abbreviations": {"CH2CHCH2": "allyl"}, "about": "One reaction of two uncharged molecules in the gas. The first is a precursor for atomic layer or chemical vapour deposition, a fragment of one or the product of its earlier exchanges, and the other a co-reactant, etchant, by-product or radical that it may meet. Such reactions run where doses overlap, and are only analogues of those on a surface. The reaction was listed by rule, so the same pair may react faster in another way, and its molecules may never have been made. Each is taken as a monomer, though some, such as BH3 and many of Al's, dimerise. Formulas show which atoms are joined, and no multiple bonds.", "method": {"program": "PySCF 2.15.1, in Gaussian basis sets with density fitting. Elements beyond Kr have scalar-relativistic core potentials, and lighter ones no relativity.", "search": "The learned potential OrbMol-v2 searched each molecule's shapes, conformers and spins. It sought the path from random guesses with the bonds half made, and by drawing the free molecules together, and followed each saddle down on both sides. Isomers of one complex are taken to interconvert freely.", "structures": "The lowest few forms of each molecule and the lowest path's saddles were relaxed in ωB97X-D3(BJ), in def2-TZVP with def2-SVP on C and H. So were that path's intermediates, and the reactants' complex and the deepest one where the potential binds them by over 34 kJ/mol, in one whole spin. That functional also gave the harmonic vibrations (by finite differences), the dipoles, the Mayer bond orders and the Hirshfeld charges, whose free atoms are spherical, spin-restricted Hartree–Fock ones.", "energies": "Single points on those structures in def2-TZVPD, with no counterpoise correction. ωB97M-V is the main method, and each molecule has the spin that is lowest in it. Open shells are unrestricted, and so is a singlet saddle, pair's complex or molecule with a partly filled d shell, where ωB97X-D3(BJ) finds that lower. Those states were tested for stability only in that functional, from which the others start. The d⁰ molecules of Cr, Ru and Os were tested too, unless a doubt says otherwise, but are taken as open shells only where all four functionals prefer that by 8 kJ/mol or more, since exact exchange favours it. Other singlet molecules are restricted and untested. r²SCAN has no exact exchange, and usually puts barriers too low. Spin–orbit coupling is left out, but for the levels of free O, OH and halogen atoms, which are from separate first-order PBE0 runs in our DFT code.", "thermal_terms": "Ideal gases at 1 bar, of rigid rotors with unscaled harmonic vibrations, each in one conformer. The entropy of modes under about 100 cm⁻¹ is damped by Grimme's formula. All the methods share these terms.", "rates": "Transition-state theory from the free reactants over each saddle, with Eckart's tunnelling. That is in series with their meeting, as hard spheres 5 Å across, and with the products' parting, by detailed balance with such a meeting (or for a single product, with its falling apart at kT/h). They're forward rates, in the limit of high pressure, with any complex in a steady state. An error of 10 kJ/mol changes one eightfold at 300 °C. The shared entropies' error can be tenfold too, and isn't in the spread."}, "known_errors": ["Against measurements on small molecules, ωB97M-V missed three of our five marks. Its reaction enthalpies are off by 7 kJ/mol on average (8%) in 27 cases with no transition metal, which passed, and by 20 (24%) in 14 with one, which missed. Its 16 rates of abstraction are off threefold on average, which passed. Its 12 other rates are off twentyfold, and their changes between like cases by 106%, which missed. The worst are its only two of transition metals: Ti(NMe2)4 with NH3 is ten million times too slow, for no known reason, and Fe(CO)4 with H2, which changes spin, 20,000 times too fast. Its 20 activation energies are off by 7 kJ/mol (42%), which missed. In that order CCSD(T), which lacks that Ti case, is off by 6%, 16%, elevenfold, eightfold and 21%. Four more cases have no calculated rate. Nearly all the rates are of silanes and germanes, and none is of Mo, W, Ru, Rh or Ir, nor of an exchange between centres, a silylation, an addition to an oxo or a transfer of O.", "In 47 random cases with a rate, most of them small, a separate search from other random starts gave one over ten times higher in 1 (2%), by 300,000 times, and over ten times lower in 2.", "DFT refines only the potential's lowest saddle for a stage, unless that fails. "], "molecules": {"Mo(CH2CHCH2)4": {"spin": "singlet", "reacting_bonds": ["Mo–C 2.29 Å, order 0.52; summed over that group's 3 donor atoms, 1.93"], "charges_e": ["Mo +0.48"], "dipole_D": 0.01, "symmetry_number": 4}, "SiH3N(CH3)2": {"spin": "singlet", "reacting_bonds": ["Si–N 1.72 Å, order 1.11"], "charges_e": ["Si +0.34"], "dipole_D": 1.06, "symmetry_number": 1}, "Mo(CH2CHCH2)3(N(CH3)2)": {"spin": "singlet", "reacting_bonds": ["Mo–N 2.02 Å, order 0.93"], "charges_e": ["Mo +0.54"], "dipole_D": 0.82, "symmetry_number": 1}, "SiH3CH2CHCH2": {"spin": "singlet", "reacting_bonds": ["Si–C 1.88 Å, order 1.03"], "charges_e": ["Si +0.31"], "dipole_D": 0.57, "symmetry_number": 1}}, "reaction_enthalpy_at_298_K_kJ_mol": {"ωB97M-V": 81.9, "PW6B95-D3(BJ)": 85.6, "PBE0-D3(BJ)": 76.9, "r²SCAN-D4": 65.4, "range": "20.2 kJ/mol, 26% of their mean size", "signs": "agree"}, "of_which_zero_point_kJ_mol": -8.0, "reaction_entropy_at_298_K_J_mol_K": 41.1, "ωB97M-V_reaction_free_energy_at_1_bar_kJ_mol": {"100 °C": 67.1, "200 °C": 63.7, "300 °C": 60.3, "400 °C": 57.0}, "paths": [{"whole_spin": "singlet", "tries": 224, "path": "The lowest found. A lower one may exist.", "stages": [{"saddle_between": "the reactants' complex and the products' complex, by descents on the potential, whose saddle is like this one", "imaginary_mode_cm-1": "192i", "enthalpy_over_the_free_reactants_at_298_K_kJ_mol": {"ωB97M-V": 196.7, "PW6B95-D3(BJ)": 188.1, "PBE0-D3(BJ)": 201.6, "r²SCAN-D4": 207.8, "range": "19.7 kJ/mol, 10% of their mean size", "signs": "agree"}, "of_which_zero_point_kJ_mol": 7.6, "entropy_at_298_K_J_mol_K": -197.3, "parting": ["Mo–C 2.61 Å, order 0.34; summed over that group's 3 donor atoms, 0.36", "Si–N 1.86 Å, order 0.72"], "forming": ["Mo–N 2.31 Å, order 0.38", "Si–C 2.23 Å, order 0.56"], "charge_on_the_first_reactants_atoms_e": 0.11, "structure_Å": "Mo 0.00 0.00 0.00; C 1.30 2.04 0.01; H 2.23 2.10 0.58; H 1.37 2.35 -1.03; C 0.12 2.19 0.74; H 0.21 2.22 1.82; C -1.17 2.00 0.18; H -2.00 2.04 0.88; H -1.40 2.38 -0.81; C -0.18 0.72 -2.14; H -1.00 0.21 -2.64; H -0.16 1.80 -2.34; C 1.08 0.07 -2.06; H 2.02 0.63 -2.03; C 1.08 -1.28 -1.74; H 0.28 -1.92 -2.09; H 2.01 -1.80 -1.51; C -2.32 -0.30 -0.23; H -2.73 -0.29 0.78; H -2.86 0.31 -0.95; C -1.61 -1.41 -0.69; H -1.59 -1.63 -1.76; C -0.75 -2.10 0.22; H -0.18 -2.94 -0.18; H -1.09 -2.24 1.25; C -2.16 -1.81 3.32; H -2.42 -2.62 4.01; H -2.92 -1.55 2.57; C -0.99 -1.17 3.41; H -0.31 -1.49 4.22; C -0.46 -0.06 2.57; H -0.45 0.86 3.18; H -1.24 0.18 1.82; C 3.21 -0.50 0.45; H 3.35 0.57 0.23; H 3.33 -1.06 -0.49; H 4.02 -0.80 1.13; N 1.90 -0.76 1.07; C 1.90 -2.19 1.44; H 0.99 -2.45 2.00; H 2.78 -2.41 2.08; H 1.96 -2.83 0.55; Si 1.76 0.06 2.73; H 1.47 -0.66 4.01; H 1.68 1.54 2.81; H 3.28 -0.03 2.92"}]}], "rates": {"°C": [100, 200, 300, 400], "log10_rate_constant_cm3_per_molecule_and_s": {"ωB97M-V": [-44.3, -38.3, -34.4, -31.6], "PW6B95-D3(BJ)": [-43.1, -37.4, -33.6, -30.9], "PBE0-D3(BJ)": [-45.0, -38.8, -34.8, -32.0], "r²SCAN-D4": [-45.8, -39.5, -35.4, -32.5], "range": [2.7, 2.1, 1.8, 1.6]}, "ωB97M-V_log10_chance_per_collision": [-34.7, -28.8, -24.9, -22.2], "ωB97M-V_limited_at_300_°C_by": "a saddle", "ωB97M-V_tunnelling_factor_at_the_highest_saddle": [1.0, 1.0, 1.0, 1.0]}, "doubts": ["Some of these results are doubtful; see the notes after them."], "notes_on_the_results": {"doubts": ["On the potential the singlet saddle's descent towards the products stops in a strained form, about 69 kJ/mol over them. The way between the two wasn't sought, so the barrier may be higher."]}, "run_times": ["search over shapes, conformers and spins, with the learned potential OrbMol-v2, 2 runs (33 to 34 atoms): 248 to 399 s each on 16 vCPUs (AMD EPYC).", "ωB97X-D3(BJ) relaxations and vibrations, and single points in four functionals, in PySCF, 2 runs (33 to 34 atoms): 3,839 to 7,255 s each on 16 vCPUs (AMD EPYC, Intel Xeon).", "search over shapes, conformers and spins, with the learned potential OrbMol-v2, 2 runs (12 to 13 atoms): 20 s each on 4 vCPUs (AMD EPYC, Intel Xeon).", "ωB97X-D3(BJ) relaxations and vibrations, and single points in four functionals, in PySCF, 2 runs (12 to 13 atoms): 223 to 245 s each on 4 vCPUs (AMD EPYC, Intel Xeon).", "search for a reaction's path, with the learned potential OrbMol-v2 (46 atoms): 2,560 s on 16 vCPUs (Intel Xeon).", "ωB97X-D3(BJ) saddle search and vibrations, and single points in four functionals, in PySCF (46 atoms): 8,279 s on 32 vCPUs (AMD EPYC).", "search for a reaction's path, with the learned potential OrbMol-v2 (46 atoms): 2,788 s on 32 vCPUs (Intel Xeon)."]}